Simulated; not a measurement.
{"formula": "Y6Mg23Co", "space_group": "Fm-3m", "property": "Bader charges", "method": {"name": "r²SCAN, with Bader's analysis of the density", "program": "our DFT code", "known_error": "In our tests on over 100 crystals, our DFT code's and VASP's mean charges of an element differed by 0.01 e in the median, and by about 0.3 e at most, in perchlorates, where our DFT code's match a calculation with all the electrons."}, "notes": ["Sites are numbered by element in the order of the structure's list, and are given only where an element's atoms differ by 0.05 e or more.", "A Bader charge is not an oxidation state: in a salt it's usually smaller, and in an alloy it also counts how the atoms share the space.", "Our own script averages the atoms' charges, and gives any maximum of the density on a bond between two like atoms of a non-metal or metalloid to those atoms.", "Electrons between the atoms, as in an electride, count as an atom's unless the density has a maximum there.", "The remaining notes are on the crystal's structure and ground state.", "r²SCAN can give a metal moments that are too large, or that the real one lacks, and can choose the wrong order."], "structure": {"cell": {"a": 14.284}, "sites": [["Y", "24e", 0.31, 0, 0], ["Mg", "4a", 0, 0, 0], ["Mg", "24d", 0, 0.25, 0.25], ["Mg", "32f", 0.1204, 0.1204, 0.1204], ["Mg", "32f", 0.3301, 0.3301, 0.3301], ["Co", "4b", 0.5, 0.5, 0.5]], "relaxed_in": "r²SCAN", "starting_structure": "a guess, made by putting other elements into another crystal's structure, and relaxing or resizing it with learned potentials"}, "values": {"mean_charges_e": {"Y": 1.35, "Mg": -0.23, "Co": -2.69}, "charges_of_unlike_sites_e": {"Mg1": -1.79, "Mg2": -0.17, "Mg3": 0.7, "Mg4": -1.02}, "mean_basin_volumes_Å3": {"Y": 21.3, "Mg": 24.6, "Co": 34.5}}, "ground_state": {"method": "r²SCAN", "program": "our DFT code", "energy_above_hull_meV_per_atom": 0, "magnetic_order": "ferrimagnetic"}, "run_times": {"this_property": ["Our DFT code, r²SCAN single point with Bader charges (30 atoms, 256 k-points, spin-polarised): 3.0 min on 16 vCPUs (Intel Xeon)."]}}